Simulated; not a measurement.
{"series": "Thermal ALD on NiAl(110) with AlI3 and then H2", "what_changes": "the metal's precursor", "about": "These values are gathered from the members' own records, and the series may have further members that aren't given here. A pair of members is compared in the methods that have both. The methods disagree on it if two put it in opposite orders, each by more than any stated margin, and it's otherwise too close to tell if one is within that margin. Signs are counted likewise. A percentage is null where the mean size is within the margin. Agreement between methods doesn't show that they're right.", "quantities": [{"quantity": "the lowest temperature at which the film grows, limited or not, in K", "methods_and_checks": ["Our own mean-field simulations of thermal ALD on one face of the film, every 25 °C from 50 to 650 °C, with rate constants from plane-wave DFT: rev-vdW-DF2's structures and vibrations, and each functional's single points. Doses are 10 Pa of the precursor for 2 s and 100 Pa of each co-reactant for 10 s. optB88-vdW is close kin to rev-vdW-DF2, and RPBE has no dispersion, which can give a molecule a false barrier to landing. The model has only the film's own surface and buries free carbon only where a quantity says so, so it can miss the decomposition that ends a real window. It assumes that by-products never return, so that an uphill cycle can run, that a dose of Si or B limits itself, and that just one layer of a compound film can react in a cycle, and mixes freely. It also assumes that H and a co-reactant's own species don't crowd the precursor's, though in DFT's layers they do. Many windows rest on that, so a note gives rev-vdW-DF2's value with shared crowding where it differs. Each cycle has its own list of steps, whose choice can change a carbon-bearing precursor's growth hundreds of times, and decide whether there is any. A full layer can jam, since a step's products need their whole size in it, which can give a false lack of growth. Growth can be very sensitive to those sizes: making one residue 7% smaller cut one cycle's a hundredfold, and giving fragments that differ only in H their own sizes, in place of one, moved some onsets by over 200 K, in several functionals alike. Growth counts as the film's where it's near its composition, the precursor doesn't go on depositing with its residues, and no one foreign solid stays favoured, with over one atom a nm² of its foreign elements on the face, through all the doses (in unlimited growth, the precursor's) of the last cycle, or of most of the last ones where they swing. One usually is after some dose, so a real film may be impure. Growth doesn't count as self-limited where a longer dose of the precursor, or of a co-reactant with Al or Zn, was found to raise the deposit steeply, to several layers. All four functionals put every checked deposition from a halide, a carbonyl or RuO4 too far uphill, by about half of its enthalpy's mean size, so a lack of growth, or etching, may be false even where they agree. This model missed our pass mark against published processes (70% of each outcome right, and temperatures within 50 K, better than guessing their median and 75% in order). So did an earlier version, whose cases guided its changes. It ran at its own doses, on flat faces, and is fitted to no case, but wasn't built blind to any. Growth counted, self-limited or not, at any temperature that the paper tried, unless one foreign solid stayed favoured. The figures are rev-vdW-DF2's. Its new cases are too few for a pass. Of 6 processes that grew the metal, it grew it in 3, but all of those are just old cases with one more dose. In 6 that grew an oxide or a nitride, it grew no metal, but nothing else either. For 7 precursors, its temperatures of decomposition were a mean 219 K from the published ones (42% of the absolute temperature; +162 K with its sign), or 120 K (23%; +40 K) if their carbon can become graphite, against 85 K for guessing their median. Many of the published ones are only upper bounds, and one is disputed. On the old cases, which are no test of the changes, it grew the metal in 19 of the 24 that did (RPBE in 4, and rev-vdW-DF2 in 2 if every adsorbate crowds every other), and wrongly in 3 of the 11 that didn't. It was off by 78 K (16%; +58 K) in 18 lowest reported temperatures of growth, against 47 K for guessing, and by 267 K (50%; +255 K) in 8 of decomposition, or 126 K (24%; +37 K) with graphite, against 86 K. Temperatures outside 50 to 650 °C count as those ends, and without graphite 9 of the 15 precursors didn't decompose below 650 °C. Most of the processes that grew the metal burn the ligands of Ru, Rh or Ir, and none confirms the model's growth from a chloride, or of a silicide or an aluminide. The model also missed our pass mark on published processes for Co, Cu, Ni, Pt, W and four nitrides, with no silicide or aluminide among them. They were listed beforehand, but the model was then changed after runs on closely related cycles, and a few weren't calculated. In rev-vdW-DF2 it grew the metal in 13 of 15 that did (7 if every adsorbate crowds every other, and 4 in RPBE), though two of those were only a Cu precursor's own decomposition. The count stayed at 13 until more of nitrogen's steps were added, which made it 14, but that came after these results had been seen, so the gain is no test. It grew the metal in just 2 of 12 more that had been set aside as poorer tests. It grew a conducting nitride in 2 of 10 that did, and only from 450 °C. Of 28 that gave an oxide, another nitride or nothing, it wrongly grew the conductor in 11 (4 with that crowding), and nothing in 14. With O₂ or O₃ as the only co-reactant, all 12 processes of Co, Cu, Ni and W really gave oxides, but it gave the metal in 7. It was off by a mean 122 K (23% of the absolute temperature; +89 K with its sign) in 11 lowest reported temperatures of growth, most of all on the nitrides, against 79 K for guessing their median. In 11 temperatures of decomposition, many only bounds and none on Cu or Ni, it was off by 264 K (51%; +264 K), or 135 K (26%; +84 K) with graphite, against 66 K. Those figures count as 650 °C the 2 that didn't grow below that, and the 7 that didn't decompose (1 with graphite)."], "members": [{"member": "Ni(CH2CHCH2)2", "note": "None up to 923 K in RPBE. With shared crowding, none. At 400 °C rev-vdW-DF2 favours solid C after Ni(CH2CHCH2)2, by 1.34 eV an atom; and C after AlI3, by 1.18 eV an atom. The model keeps such atoms on top, for another dose to remove, so a real film may be less pure, or that solid. Any metal from the precursor by itself grows at this compound face's rates, though it would soon cover the face, so such growth may be false. The precursor's carbon has no sink in the model's main runs, so any that stays shuts the face, and limits the growth by assumption. A lack of deposition by the precursor alone, or a window's upper end, is therefore no sign that it's stable. In the other limit, if its carbon can also become graphite with no barrier, which may be too easy, the precursor alone first goes on depositing at 150 °C in rev-vdW-DF2. Only bare C atoms and chains become graphite, so any other fragments can jam the face, and delay that by over 100 K.", "rev-vdW-DF2": 648.0, "r²SCAN+rVV10": 673.0, "optB88-vdW": 698.0}, {"member": "Ni(CH2CHCH2)Cp", "note": "None up to 923 K in RPBE. How much of it would form wasn't calculated. At 350 °C rev-vdW-DF2 favours solid C after Ni(CH2CHCH2)Cp, by 0.77 eV an atom; and C after AlI3, by 0.74 eV an atom. The model keeps such atoms on top, for another dose to remove, so a real film may be less pure, or that solid. The precursor's carbon has no sink in the model's main runs, so any that stays shuts the face, and limits the growth by assumption. A lack of deposition by the precursor alone, or a window's upper end, is therefore no sign that it's stable. In the other limit, if its carbon can also become graphite with no barrier, which may be too easy, the precursor alone first goes on depositing at 400 °C in rev-vdW-DF2. Only bare C atoms and chains become graphite, so any other fragments can jam the face, and delay that by over 100 K.", "rev-vdW-DF2": 573.0, "r²SCAN+rVV10": 623.0, "optB88-vdW": 623.0}, {"member": "Ni(CO)4", "note": "None up to 923 K in rev-vdW-DF2, r²SCAN+rVV10, optB88-vdW and RPBE. Any metal from the precursor by itself grows at this compound face's rates, though it would soon cover the face, so such growth may be false. The precursor's carbon has no sink in the model's main runs, so any that stays shuts the face, and limits the growth by assumption. A lack of deposition by the precursor alone, or a window's upper end, is therefore no sign that it's stable. In the other limit, if its carbon can also become graphite with no barrier, which may be too easy, the precursor alone first goes on depositing at 50 °C in rev-vdW-DF2. Only bare C atoms and chains become graphite, so any other fragments can jam the face, and delay that by over 100 K."}, {"member": "Ni(EtCp)2", "note": "None up to 923 K in rev-vdW-DF2, optB88-vdW and RPBE. With shared crowding, 573 K. The cycles already deposit from 598 K in r²SCAN+rVV10 (solid C), and only the favouring of that solid keeps this from counting. How much of it would form wasn't calculated. Any metal from the precursor by itself grows at this compound face's rates, though it would soon cover the face, so such growth may be false. The precursor's carbon has no sink in the model's main runs, so any that stays shuts the face, and limits the growth by assumption. A lack of deposition by the precursor alone, or a window's upper end, is therefore no sign that it's stable. In the other limit, if its carbon can also become graphite with no barrier, which may be too easy, the precursor alone first goes on depositing at 225 °C in rev-vdW-DF2. Only bare C atoms and chains become graphite, so any other fragments can jam the face, and delay that by over 100 K. Growth counts as self-limited at 375 °C in rev-vdW-DF2, though it's unlimited at a lower temperature. Only thresholds tell the two apart, so it may still rise in step with the dose. In rev-vdW-DF2 at 325 to 400 °C a dose converts or removes nearly all of the main solid in the one layer within reach, so with a deeper reach it might go on.", "r²SCAN+rVV10": 673.0}, {"member": "Ni(Me-amd)2", "note": "None up to 923 K in rev-vdW-DF2, r²SCAN+rVV10 and optB88-vdW. Any metal from the precursor by itself grows at this compound face's rates, though it would soon cover the face, so such growth may be false. As the precursor lands, a ligand already lets go of much of its hold on the metal, so its binding includes that, and its first barriers aren't those of the whole molecule. Whether a search finds such a form is partly chance, and can make similar precursors' binding differ by over 2 eV. The precursor's carbon has no sink in the model's main runs, so any that stays shuts the face, and limits the growth by assumption. A lack of deposition by the precursor alone, or a window's upper end, is therefore no sign that it's stable. In the other limit, if its carbon can also become graphite with no barrier, which may be too easy, the precursor alone first goes on depositing at 75 °C in rev-vdW-DF2. Only bare C atoms and chains become graphite, so any other fragments can jam the face, and delay that by over 100 K.", "RPBE": 673.0}, {"member": "Ni(PF3)4", "note": "None up to 923 K in rev-vdW-DF2, r²SCAN+rVV10, optB88-vdW and RPBE."}, {"member": "Ni(acac)2", "note": "None up to 923 K in r²SCAN+rVV10, optB88-vdW and RPBE. With shared crowding, none. The cycles already deposit from 773 K in rev-vdW-DF2 (solid Al2O3) and 748 K in r²SCAN+rVV10 (solid Al2O3), and only the favouring of that solid keeps this from counting. How much of it would form wasn't calculated. The precursor's carbon has no sink in the model's main runs, so any that stays shuts the face, and limits the growth by assumption. A lack of deposition by the precursor alone, or a window's upper end, is therefore no sign that it's stable. In the other limit, if its carbon can also become graphite with no barrier, which may be too easy, the precursor alone still stops up to 650 °C in rev-vdW-DF2. Other residues, or fragments that don't reach bare C, can still shut the face, so that is no sign of stability either. Near or below the simulated amounts of O*, DFT's layers rebuild the face or react, so their saturation is unsure, and a real face may go on reacting.", "rev-vdW-DF2": 923.0}, {"member": "Ni(dmap)2", "note": "None up to 923 K in rev-vdW-DF2, r²SCAN+rVV10, optB88-vdW and RPBE. The cycles already deposit from 673 K in rev-vdW-DF2 (solid Al2O3) and 723 K in r²SCAN+rVV10 (solid Al2O3), and only the favouring of that solid keeps this from counting. How much of it would form wasn't calculated. Any metal from the precursor by itself grows at this compound face's rates, though it would soon cover the face, so such growth may be false. The precursor's carbon has no sink in the model's main runs, so any that stays shuts the face, and limits the growth by assumption. A lack of deposition by the precursor alone, or a window's upper end, is therefore no sign that it's stable. In the other limit, if its carbon can also become graphite with no barrier, which may be too easy, the precursor alone first goes on depositing at 75 °C in rev-vdW-DF2. Only bare C atoms and chains become graphite, so any other fragments can jam the face, and delay that by over 100 K. Growth counts as self-limited at 250 to 425 °C in rev-vdW-DF2; 300 to 575 °C in optB88-vdW, though it's unlimited at a lower temperature. Only thresholds tell the two apart, so it may still rise in step with the dose. In rev-vdW-DF2 at 325 to 400 °C a dose converts or removes nearly all of the main solid in the one layer within reach, so with a deeper reach it might go on. Near or below the simulated amounts of O*, DFT's layers rebuild the face or react, so their saturation is unsure, and a real face may go on reacting."}, {"member": "Ni(iPr-amd)2", "note": "None up to 923 K in optB88-vdW and RPBE. With shared crowding, 723 K. At 400 °C rev-vdW-DF2 favours solid C after Ni(iPr-amd)2, by 0.87 eV an atom; and AlN after AlI3, by 0.94 eV an atom. The model keeps such atoms on top, for another dose to remove, so a real film may be less pure, or that solid. As the precursor lands, a ligand already lets go of much of its hold on the metal, so its binding includes that, and its first barriers aren't those of the whole molecule. Whether a search finds such a form is partly chance, and can make similar precursors' binding differ by over 2 eV. The precursor's carbon has no sink in the model's main runs, so any that stays shuts the face, and limits the growth by assumption. A lack of deposition by the precursor alone, or a window's upper end, is therefore no sign that it's stable. In the other limit, if its carbon can also become graphite with no barrier, which may be too easy, the precursor alone first goes on depositing at 450 °C in rev-vdW-DF2. Only bare C atoms and chains become graphite, so any other fragments can jam the face, and delay that by over 100 K. In rev-vdW-DF2 at 400 °C a dose converts or removes nearly all of the main solid in the one layer within reach, so with a deeper reach it might go on.", "rev-vdW-DF2": 648.0, "r²SCAN+rVV10": 698.0}, {"member": "Ni(iPr-dad)2", "note": "None up to 923 K in optB88-vdW and RPBE. With shared crowding, 673 K. How much of it would form wasn't calculated. At 400 °C rev-vdW-DF2 favours solid AlN after Ni(iPr-dad)2, by 0.88 eV an atom; and AlN after AlI3, by 1.04 eV an atom. The model keeps such atoms on top, for another dose to remove, so a real film may be less pure, or that solid. The precursor's carbon has no sink in the model's main runs, so any that stays shuts the face, and limits the growth by assumption. A lack of deposition by the precursor alone, or a window's upper end, is therefore no sign that it's stable. In the other limit, if its carbon can also become graphite with no barrier, which may be too easy, the precursor alone first goes on depositing at 500 °C in rev-vdW-DF2. Only bare C atoms and chains become graphite, so any other fragments can jam the face, and delay that by over 100 K. ", "rev-vdW-DF2": 648.0, "r²SCAN+rVV10": 673.0}, {"member": "Ni(tmeda)Cl2", "note": "None up to 923 K in optB88-vdW and RPBE. With shared crowding, 798 K. The cycles already deposit from 623 K in rev-vdW-DF2 (solid AlN), and only the favouring of that solid keeps this from counting. How much of it would form wasn't calculated. The precursor's carbon has no sink in the model's main runs, so any that stays shuts the face, and limits the growth by assumption. A lack of deposition by the precursor alone, or a window's upper end, is therefore no sign that it's stable. In the other limit, if its carbon can also become graphite with no barrier, which may be too easy, the precursor alone first goes on depositing at 425 °C in rev-vdW-DF2. Only bare C atoms and chains become graphite, so any other fragments can jam the face, and delay that by over 100 K. Each functional takes free Ni(tmeda)Cl2 at its own lowest spin, with 0 unpaired electrons in rev-vdW-DF2, but 2 in r²SCAN+rVV10 and 2 in RPBE. On the face they all began from rev-vdW-DF2's spin, so one that favours another may bind it too weakly, by up to several tenths of an eV. In rev-vdW-DF2 at 375 to 400 °C a dose converts or removes nearly all of the main solid in the one layer within reach, so with a deeper reach it might go on.", "rev-vdW-DF2": 723.0, "r²SCAN+rVV10": 723.0}, {"member": "NiCl2", "note": "None up to 923 K in optB88-vdW. For this halide the functionals may err downhill. rev-vdW-DF2's enthalpy of NiCl2(g) → Ni(s) + Cl2(g) at 25 °C is 0.29 eV, 63% under CCSD(T)'s 0.78 (which uses the metal's measured sublimation), and optB88-vdW's is near it. So their growth, above all by the precursor alone, may be false or begin too cold. Any metal from the precursor by itself grows at this compound face's rates, though it would soon cover the face, so such growth may be false. In rev-vdW-DF2 NiCl2's dose is over 10,000 times its vapour pressure at 50 to 275 °C, so it would probably just condense there. The model doesn't let it, so any growth there may be false. In rev-vdW-DF2 at 400 °C more of the metal goes into Ni5Al3 than into NiAl. It counts as the film because the whole deposit is within 9 at.% of its composition. In rev-vdW-DF2 at 325 to 400 °C a dose converts or removes nearly all of the main solid in the one layer within reach, so with a deeper reach it might go on.", "rev-vdW-DF2": 673.0, "r²SCAN+rVV10": 748.0, "RPBE": 698.0}, {"member": "NiCp(NO)", "note": "None up to 923 K in r²SCAN+rVV10, optB88-vdW and RPBE. With shared crowding, 923 K. The cycles already deposit from 723 K in rev-vdW-DF2 (solid Al2O3) and 748 K in r²SCAN+rVV10 (solid Al2O3), and only the favouring of that solid keeps this from counting. How much of it would form wasn't calculated. The precursor's carbon has no sink in the model's main runs, so any that stays shuts the face, and limits the growth by assumption. A lack of deposition by the precursor alone, or a window's upper end, is therefore no sign that it's stable. In the other limit, if its carbon can also become graphite with no barrier, which may be too easy, the precursor alone still stops up to 650 °C in rev-vdW-DF2. Other residues, or fragments that don't reach bare C, can still shut the face, so that is no sign of stability either. Near or below the simulated amounts of O*, DFT's layers rebuild the face or react, so their saturation is unsure, and a real face may go on reacting.", "rev-vdW-DF2": 898.0}], "agreement": {"all methods but RPBE": {"on_each_member's_sign": {"agree": 6, "disagree": 0}, "on_each_pair's_order": {"agree": 7, "disagree": 0, "too_close_to_tell": 8}}, "all methods": {"on_each_member's_sign": {"agree": 6, "disagree": 0}, "on_each_pair's_order": {"agree": 7, "disagree": 0, "too_close_to_tell": 8}}, "r²SCAN+rVV10 against rev-vdW-DF2": {"on_each_member's_sign": {"agree": 6, "disagree": 0}, "on_each_pair's_order": {"agree": 7, "disagree": 0, "too_close_to_tell": 8}, "mean_difference": 37.5, "mean_absolute_difference_as_percent_of_the_mean_size": 5.8, "mean_absolute_difference_in_changes_between_members_as_percent_of_their_mean_size": 57.6}, "optB88-vdW against rev-vdW-DF2": {"on_each_member's_sign": {"agree": 2, "disagree": 0}, "on_each_pair's_order": {"agree": 1, "disagree": 0}, "mean_difference": 50.0, "mean_absolute_difference_as_percent_of_the_mean_size": 8.2, "mean_absolute_difference_in_changes_between_members_as_percent_of_their_mean_size": 0.0}}}, {"quantity": "the lowest temperature at which the precursor by itself goes on depositing its metal, or a carbide, nitride, oxide or phosphide of it, in K", "methods_and_checks": ["Our own mean-field simulations of thermal ALD on one face of the film, every 25 °C from 50 to 650 °C, with rate constants from plane-wave DFT: rev-vdW-DF2's structures and vibrations, and each functional's single points. Doses are 10 Pa of the precursor for 2 s and 100 Pa of each co-reactant for 10 s. optB88-vdW is close kin to rev-vdW-DF2, and RPBE has no dispersion, which can give a molecule a false barrier to landing. The model has only the film's own surface and buries free carbon only where a quantity says so, so it can miss the decomposition that ends a real window. It assumes that by-products never return, so that an uphill cycle can run, that a dose of Si or B limits itself, and that just one layer of a compound film can react in a cycle, and mixes freely. It also assumes that H and a co-reactant's own species don't crowd the precursor's, though in DFT's layers they do. Many windows rest on that, so a note gives rev-vdW-DF2's value with shared crowding where it differs. Each cycle has its own list of steps, whose choice can change a carbon-bearing precursor's growth hundreds of times, and decide whether there is any. A full layer can jam, since a step's products need their whole size in it, which can give a false lack of growth. Growth can be very sensitive to those sizes: making one residue 7% smaller cut one cycle's a hundredfold, and giving fragments that differ only in H their own sizes, in place of one, moved some onsets by over 200 K, in several functionals alike. Growth counts as the film's where it's near its composition, the precursor doesn't go on depositing with its residues, and no one foreign solid stays favoured, with over one atom a nm² of its foreign elements on the face, through all the doses (in unlimited growth, the precursor's) of the last cycle, or of most of the last ones where they swing. One usually is after some dose, so a real film may be impure. Growth doesn't count as self-limited where a longer dose of the precursor, or of a co-reactant with Al or Zn, was found to raise the deposit steeply, to several layers. All four functionals put every checked deposition from a halide, a carbonyl or RuO4 too far uphill, by about half of its enthalpy's mean size, so a lack of growth, or etching, may be false even where they agree. This model missed our pass mark against published processes (70% of each outcome right, and temperatures within 50 K, better than guessing their median and 75% in order). So did an earlier version, whose cases guided its changes. It ran at its own doses, on flat faces, and is fitted to no case, but wasn't built blind to any. Growth counted, self-limited or not, at any temperature that the paper tried, unless one foreign solid stayed favoured. The figures are rev-vdW-DF2's. Its new cases are too few for a pass. Of 6 processes that grew the metal, it grew it in 3, but all of those are just old cases with one more dose. In 6 that grew an oxide or a nitride, it grew no metal, but nothing else either. For 7 precursors, its temperatures of decomposition were a mean 219 K from the published ones (42% of the absolute temperature; +162 K with its sign), or 120 K (23%; +40 K) if their carbon can become graphite, against 85 K for guessing their median. Many of the published ones are only upper bounds, and one is disputed. On the old cases, which are no test of the changes, it grew the metal in 19 of the 24 that did (RPBE in 4, and rev-vdW-DF2 in 2 if every adsorbate crowds every other), and wrongly in 3 of the 11 that didn't. It was off by 78 K (16%; +58 K) in 18 lowest reported temperatures of growth, against 47 K for guessing, and by 267 K (50%; +255 K) in 8 of decomposition, or 126 K (24%; +37 K) with graphite, against 86 K. Temperatures outside 50 to 650 °C count as those ends, and without graphite 9 of the 15 precursors didn't decompose below 650 °C. Most of the processes that grew the metal burn the ligands of Ru, Rh or Ir, and none confirms the model's growth from a chloride, or of a silicide or an aluminide. The model also missed our pass mark on published processes for Co, Cu, Ni, Pt, W and four nitrides, with no silicide or aluminide among them. They were listed beforehand, but the model was then changed after runs on closely related cycles, and a few weren't calculated. In rev-vdW-DF2 it grew the metal in 13 of 15 that did (7 if every adsorbate crowds every other, and 4 in RPBE), though two of those were only a Cu precursor's own decomposition. The count stayed at 13 until more of nitrogen's steps were added, which made it 14, but that came after these results had been seen, so the gain is no test. It grew the metal in just 2 of 12 more that had been set aside as poorer tests. It grew a conducting nitride in 2 of 10 that did, and only from 450 °C. Of 28 that gave an oxide, another nitride or nothing, it wrongly grew the conductor in 11 (4 with that crowding), and nothing in 14. With O₂ or O₃ as the only co-reactant, all 12 processes of Co, Cu, Ni and W really gave oxides, but it gave the metal in 7. It was off by a mean 122 K (23% of the absolute temperature; +89 K with its sign) in 11 lowest reported temperatures of growth, most of all on the nitrides, against 79 K for guessing their median. In 11 temperatures of decomposition, many only bounds and none on Cu or Ni, it was off by 264 K (51%; +264 K), or 135 K (26%; +84 K) with graphite, against 66 K. Those figures count as 650 °C the 2 that didn't grow below that, and the 7 that didn't decompose (1 with graphite)."], "members": [{"member": "Ni(CH2CHCH2)2", "note": "No temperature can be given in r²SCAN+rVV10 and RPBE. With shared crowding, 498 K. Any metal from the precursor by itself grows at this compound face's rates, though it would soon cover the face, so such growth may be false. The precursor's carbon has no sink in the model's main runs, so any that stays shuts the face, and limits the growth by assumption. A lack of deposition by the precursor alone, or a window's upper end, is therefore no sign that it's stable. In the other limit, if its carbon can also become graphite with no barrier, which may be too easy, the precursor alone first goes on depositing at 150 °C in rev-vdW-DF2. Only bare C atoms and chains become graphite, so any other fragments can jam the face, and delay that by over 100 K.", "rev-vdW-DF2": 548.0}, {"member": "Ni(CH2CHCH2)Cp", "note": "No temperature can be given in rev-vdW-DF2, r²SCAN+rVV10, optB88-vdW and RPBE. The precursor's carbon has no sink in the model's main runs, so any that stays shuts the face, and limits the growth by assumption. A lack of deposition by the precursor alone, or a window's upper end, is therefore no sign that it's stable. In the other limit, if its carbon can also become graphite with no barrier, which may be too easy, the precursor alone first goes on depositing at 400 °C in rev-vdW-DF2. Only bare C atoms and chains become graphite, so any other fragments can jam the face, and delay that by over 100 K."}, {"member": "Ni(CO)4", "note": "Perhaps lower in rev-vdW-DF2, optB88-vdW and RPBE. With shared crowding, 348 K. Any metal from the precursor by itself grows at this compound face's rates, though it would soon cover the face, so such growth may be false. The precursor's carbon has no sink in the model's main runs, so any that stays shuts the face, and limits the growth by assumption. A lack of deposition by the precursor alone, or a window's upper end, is therefore no sign that it's stable. In the other limit, if its carbon can also become graphite with no barrier, which may be too easy, the precursor alone first goes on depositing at 50 °C in rev-vdW-DF2. Only bare C atoms and chains become graphite, so any other fragments can jam the face, and delay that by over 100 K.", "rev-vdW-DF2": 323.0, "r²SCAN+rVV10": 348.0, "RPBE": 323.0}, {"member": "Ni(EtCp)2", "note": "No temperature can be given in RPBE. Any metal from the precursor by itself grows at this compound face's rates, though it would soon cover the face, so such growth may be false. The precursor's carbon has no sink in the model's main runs, so any that stays shuts the face, and limits the growth by assumption. A lack of deposition by the precursor alone, or a window's upper end, is therefore no sign that it's stable. In the other limit, if its carbon can also become graphite with no barrier, which may be too easy, the precursor alone first goes on depositing at 225 °C in rev-vdW-DF2. Only bare C atoms and chains become graphite, so any other fragments can jam the face, and delay that by over 100 K.", "rev-vdW-DF2": 498.0, "r²SCAN+rVV10": 773.0}, {"member": "Ni(Me-amd)2", "note": "Any metal from the precursor by itself grows at this compound face's rates, though it would soon cover the face, so such growth may be false. As the precursor lands, a ligand already lets go of much of its hold on the metal, so its binding includes that, and its first barriers aren't those of the whole molecule. Whether a search finds such a form is partly chance, and can make similar precursors' binding differ by over 2 eV. The precursor's carbon has no sink in the model's main runs, so any that stays shuts the face, and limits the growth by assumption. A lack of deposition by the precursor alone, or a window's upper end, is therefore no sign that it's stable. In the other limit, if its carbon can also become graphite with no barrier, which may be too easy, the precursor alone first goes on depositing at 75 °C in rev-vdW-DF2. Only bare C atoms and chains become graphite, so any other fragments can jam the face, and delay that by over 100 K.", "rev-vdW-DF2": 348.0, "r²SCAN+rVV10": 598.0, "RPBE": 473.0}, {"member": "Ni(PF3)4", "note": "None up to 923 K in rev-vdW-DF2, r²SCAN+rVV10, optB88-vdW and RPBE."}, {"member": "Ni(acac)2", "note": "No temperature can be given in rev-vdW-DF2, r²SCAN+rVV10, optB88-vdW and RPBE. The precursor's carbon has no sink in the model's main runs, so any that stays shuts the face, and limits the growth by assumption. A lack of deposition by the precursor alone, or a window's upper end, is therefore no sign that it's stable. In the other limit, if its carbon can also become graphite with no barrier, which may be too easy, the precursor alone still stops up to 650 °C in rev-vdW-DF2. Other residues, or fragments that don't reach bare C, can still shut the face, so that is no sign of stability either. Near or below the simulated amounts of O*, DFT's layers rebuild the face or react, so their saturation is unsure, and a real face may go on reacting."}, {"member": "Ni(dmap)2", "note": "No temperature can be given in RPBE. Any metal from the precursor by itself grows at this compound face's rates, though it would soon cover the face, so such growth may be false. The precursor's carbon has no sink in the model's main runs, so any that stays shuts the face, and limits the growth by assumption. A lack of deposition by the precursor alone, or a window's upper end, is therefore no sign that it's stable. In the other limit, if its carbon can also become graphite with no barrier, which may be too easy, the precursor alone first goes on depositing at 75 °C in rev-vdW-DF2. Only bare C atoms and chains become graphite, so any other fragments can jam the face, and delay that by over 100 K. Near or below the simulated amounts of O*, DFT's layers rebuild the face or react, so their saturation is unsure, and a real face may go on reacting.", "rev-vdW-DF2": 348.0}, {"member": "Ni(iPr-amd)2", "note": "No temperature can be given in rev-vdW-DF2, r²SCAN+rVV10, optB88-vdW and RPBE. With shared crowding, 723 K. As the precursor lands, a ligand already lets go of much of its hold on the metal, so its binding includes that, and its first barriers aren't those of the whole molecule. Whether a search finds such a form is partly chance, and can make similar precursors' binding differ by over 2 eV. The precursor's carbon has no sink in the model's main runs, so any that stays shuts the face, and limits the growth by assumption. A lack of deposition by the precursor alone, or a window's upper end, is therefore no sign that it's stable. In the other limit, if its carbon can also become graphite with no barrier, which may be too easy, the precursor alone first goes on depositing at 450 °C in rev-vdW-DF2. Only bare C atoms and chains become graphite, so any other fragments can jam the face, and delay that by over 100 K."}, {"member": "Ni(iPr-dad)2", "note": "No temperature can be given in rev-vdW-DF2, r²SCAN+rVV10, optB88-vdW and RPBE. The precursor's carbon has no sink in the model's main runs, so any that stays shuts the face, and limits the growth by assumption. A lack of deposition by the precursor alone, or a window's upper end, is therefore no sign that it's stable. In the other limit, if its carbon can also become graphite with no barrier, which may be too easy, the precursor alone first goes on depositing at 500 °C in rev-vdW-DF2. Only bare C atoms and chains become graphite, so any other fragments can jam the face, and delay that by over 100 K."}, {"member": "Ni(tmeda)Cl2", "note": "No temperature can be given in rev-vdW-DF2, r²SCAN+rVV10, optB88-vdW and RPBE. With shared crowding, 798 K. The precursor's carbon has no sink in the model's main runs, so any that stays shuts the face, and limits the growth by assumption. A lack of deposition by the precursor alone, or a window's upper end, is therefore no sign that it's stable. In the other limit, if its carbon can also become graphite with no barrier, which may be too easy, the precursor alone first goes on depositing at 425 °C in rev-vdW-DF2. Only bare C atoms and chains become graphite, so any other fragments can jam the face, and delay that by over 100 K. Each functional takes free Ni(tmeda)Cl2 at its own lowest spin, with 0 unpaired electrons in rev-vdW-DF2, but 2 in r²SCAN+rVV10 and 2 in RPBE. On the face they all began from rev-vdW-DF2's spin, so one that favours another may bind it too weakly, by up to several tenths of an eV."}, {"member": "NiCl2", "note": "For this halide the functionals may err downhill. rev-vdW-DF2's enthalpy of NiCl2(g) → Ni(s) + Cl2(g) at 25 °C is 0.29 eV, 63% under CCSD(T)'s 0.78 (which uses the metal's measured sublimation), and optB88-vdW's is near it. So their growth, above all by the precursor alone, may be false or begin too cold. Any metal from the precursor by itself grows at this compound face's rates, though it would soon cover the face, so such growth may be false. In rev-vdW-DF2 NiCl2's dose is over 10,000 times its vapour pressure at 50 to 275 °C, so it would probably just condense there. The model doesn't let it, so any growth there may be false.", "rev-vdW-DF2": 623.0, "r²SCAN+rVV10": 923.0, "RPBE": 923.0}, {"member": "NiCp(NO)", "note": "No temperature can be given in rev-vdW-DF2, r²SCAN+rVV10, optB88-vdW and RPBE. The precursor's carbon has no sink in the model's main runs, so any that stays shuts the face, and limits the growth by assumption. A lack of deposition by the precursor alone, or a window's upper end, is therefore no sign that it's stable. In the other limit, if its carbon can also become graphite with no barrier, which may be too easy, the precursor alone still stops up to 650 °C in rev-vdW-DF2. Other residues, or fragments that don't reach bare C, can still shut the face, so that is no sign of stability either. Near or below the simulated amounts of O*, DFT's layers rebuild the face or react, so their saturation is unsure, and a real face may go on reacting."}]}, {"quantity": "the lowest temperature at which one dose of the precursor by itself leaves a C atom a nm² in broken ligands, in K", "methods_and_checks": ["Our own mean-field simulations of thermal ALD on one face of the film, every 25 °C from 50 to 650 °C, with rate constants from plane-wave DFT: rev-vdW-DF2's structures and vibrations, and each functional's single points. Doses are 10 Pa of the precursor for 2 s and 100 Pa of each co-reactant for 10 s. optB88-vdW is close kin to rev-vdW-DF2, and RPBE has no dispersion, which can give a molecule a false barrier to landing. The model has only the film's own surface and buries free carbon only where a quantity says so, so it can miss the decomposition that ends a real window. It assumes that by-products never return, so that an uphill cycle can run, that a dose of Si or B limits itself, and that just one layer of a compound film can react in a cycle, and mixes freely. It also assumes that H and a co-reactant's own species don't crowd the precursor's, though in DFT's layers they do. Many windows rest on that, so a note gives rev-vdW-DF2's value with shared crowding where it differs. Each cycle has its own list of steps, whose choice can change a carbon-bearing precursor's growth hundreds of times, and decide whether there is any. A full layer can jam, since a step's products need their whole size in it, which can give a false lack of growth. Growth can be very sensitive to those sizes: making one residue 7% smaller cut one cycle's a hundredfold, and giving fragments that differ only in H their own sizes, in place of one, moved some onsets by over 200 K, in several functionals alike. Growth counts as the film's where it's near its composition, the precursor doesn't go on depositing with its residues, and no one foreign solid stays favoured, with over one atom a nm² of its foreign elements on the face, through all the doses (in unlimited growth, the precursor's) of the last cycle, or of most of the last ones where they swing. One usually is after some dose, so a real film may be impure. Growth doesn't count as self-limited where a longer dose of the precursor, or of a co-reactant with Al or Zn, was found to raise the deposit steeply, to several layers. All four functionals put every checked deposition from a halide, a carbonyl or RuO4 too far uphill, by about half of its enthalpy's mean size, so a lack of growth, or etching, may be false even where they agree. This model missed our pass mark against published processes (70% of each outcome right, and temperatures within 50 K, better than guessing their median and 75% in order). So did an earlier version, whose cases guided its changes. It ran at its own doses, on flat faces, and is fitted to no case, but wasn't built blind to any. Growth counted, self-limited or not, at any temperature that the paper tried, unless one foreign solid stayed favoured. The figures are rev-vdW-DF2's. Its new cases are too few for a pass. Of 6 processes that grew the metal, it grew it in 3, but all of those are just old cases with one more dose. In 6 that grew an oxide or a nitride, it grew no metal, but nothing else either. For 7 precursors, its temperatures of decomposition were a mean 219 K from the published ones (42% of the absolute temperature; +162 K with its sign), or 120 K (23%; +40 K) if their carbon can become graphite, against 85 K for guessing their median. Many of the published ones are only upper bounds, and one is disputed. On the old cases, which are no test of the changes, it grew the metal in 19 of the 24 that did (RPBE in 4, and rev-vdW-DF2 in 2 if every adsorbate crowds every other), and wrongly in 3 of the 11 that didn't. It was off by 78 K (16%; +58 K) in 18 lowest reported temperatures of growth, against 47 K for guessing, and by 267 K (50%; +255 K) in 8 of decomposition, or 126 K (24%; +37 K) with graphite, against 86 K. Temperatures outside 50 to 650 °C count as those ends, and without graphite 9 of the 15 precursors didn't decompose below 650 °C. Most of the processes that grew the metal burn the ligands of Ru, Rh or Ir, and none confirms the model's growth from a chloride, or of a silicide or an aluminide. The model also missed our pass mark on published processes for Co, Cu, Ni, Pt, W and four nitrides, with no silicide or aluminide among them. They were listed beforehand, but the model was then changed after runs on closely related cycles, and a few weren't calculated. In rev-vdW-DF2 it grew the metal in 13 of 15 that did (7 if every adsorbate crowds every other, and 4 in RPBE), though two of those were only a Cu precursor's own decomposition. The count stayed at 13 until more of nitrogen's steps were added, which made it 14, but that came after these results had been seen, so the gain is no test. It grew the metal in just 2 of 12 more that had been set aside as poorer tests. It grew a conducting nitride in 2 of 10 that did, and only from 450 °C. Of 28 that gave an oxide, another nitride or nothing, it wrongly grew the conductor in 11 (4 with that crowding), and nothing in 14. With O₂ or O₃ as the only co-reactant, all 12 processes of Co, Cu, Ni and W really gave oxides, but it gave the metal in 7. It was off by a mean 122 K (23% of the absolute temperature; +89 K with its sign) in 11 lowest reported temperatures of growth, most of all on the nitrides, against 79 K for guessing their median. In 11 temperatures of decomposition, many only bounds and none on Cu or Ni, it was off by 264 K (51%; +264 K), or 135 K (26%; +84 K) with graphite, against 66 K. Those figures count as 650 °C the 2 that didn't grow below that, and the 7 that didn't decompose (1 with graphite)."], "members": [{"member": "Ni(CH2CHCH2)2", "note": "None up to 923 K in RPBE. Perhaps lower in rev-vdW-DF2, r²SCAN+rVV10 and optB88-vdW. Any metal from the precursor by itself grows at this compound face's rates, though it would soon cover the face, so such growth may be false. The precursor's carbon has no sink in the model's main runs, so any that stays shuts the face, and limits the growth by assumption. A lack of deposition by the precursor alone, or a window's upper end, is therefore no sign that it's stable. In the other limit, if its carbon can also become graphite with no barrier, which may be too easy, the precursor alone first goes on depositing at 150 °C in rev-vdW-DF2. Only bare C atoms and chains become graphite, so any other fragments can jam the face, and delay that by over 100 K.", "rev-vdW-DF2": 323.0, "r²SCAN+rVV10": 323.0, "optB88-vdW": 323.0}, {"member": "Ni(CH2CHCH2)Cp", "note": "None up to 923 K in RPBE. Perhaps lower in r²SCAN+rVV10. The precursor's carbon has no sink in the model's main runs, so any that stays shuts the face, and limits the growth by assumption. A lack of deposition by the precursor alone, or a window's upper end, is therefore no sign that it's stable. In the other limit, if its carbon can also become graphite with no barrier, which may be too easy, the precursor alone first goes on depositing at 400 °C in rev-vdW-DF2. Only bare C atoms and chains become graphite, so any other fragments can jam the face, and delay that by over 100 K.", "rev-vdW-DF2": 423.0, "r²SCAN+rVV10": 323.0, "optB88-vdW": 473.0}, {"member": "Ni(CO)4", "note": "None up to 923 K in RPBE. With shared crowding, none. Any metal from the precursor by itself grows at this compound face's rates, though it would soon cover the face, so such growth may be false. The precursor's carbon has no sink in the model's main runs, so any that stays shuts the face, and limits the growth by assumption. A lack of deposition by the precursor alone, or a window's upper end, is therefore no sign that it's stable. In the other limit, if its carbon can also become graphite with no barrier, which may be too easy, the precursor alone first goes on depositing at 50 °C in rev-vdW-DF2. Only bare C atoms and chains become graphite, so any other fragments can jam the face, and delay that by over 100 K.", "rev-vdW-DF2": 748.0, "r²SCAN+rVV10": 673.0, "optB88-vdW": 823.0}, {"member": "Ni(EtCp)2", "note": "None up to 923 K in rev-vdW-DF2 and RPBE. Perhaps lower in r²SCAN+rVV10. Any metal from the precursor by itself grows at this compound face's rates, though it would soon cover the face, so such growth may be false. The precursor's carbon has no sink in the model's main runs, so any that stays shuts the face, and limits the growth by assumption. A lack of deposition by the precursor alone, or a window's upper end, is therefore no sign that it's stable. In the other limit, if its carbon can also become graphite with no barrier, which may be too easy, the precursor alone first goes on depositing at 225 °C in rev-vdW-DF2. Only bare C atoms and chains become graphite, so any other fragments can jam the face, and delay that by over 100 K.", "r²SCAN+rVV10": 323.0, "optB88-vdW": 498.0}, {"member": "Ni(Me-amd)2", "note": "None up to 923 K in RPBE. Perhaps lower in r²SCAN+rVV10. Any metal from the precursor by itself grows at this compound face's rates, though it would soon cover the face, so such growth may be false. As the precursor lands, a ligand already lets go of much of its hold on the metal, so its binding includes that, and its first barriers aren't those of the whole molecule. Whether a search finds such a form is partly chance, and can make similar precursors' binding differ by over 2 eV. The precursor's carbon has no sink in the model's main runs, so any that stays shuts the face, and limits the growth by assumption. A lack of deposition by the precursor alone, or a window's upper end, is therefore no sign that it's stable. In the other limit, if its carbon can also become graphite with no barrier, which may be too easy, the precursor alone first goes on depositing at 75 °C in rev-vdW-DF2. Only bare C atoms and chains become graphite, so any other fragments can jam the face, and delay that by over 100 K.", "rev-vdW-DF2": 348.0, "r²SCAN+rVV10": 323.0, "optB88-vdW": 398.0}, {"member": "Ni(acac)2", "note": "None up to 923 K in RPBE. Perhaps lower in rev-vdW-DF2, r²SCAN+rVV10 and optB88-vdW. The precursor's carbon has no sink in the model's main runs, so any that stays shuts the face, and limits the growth by assumption. A lack of deposition by the precursor alone, or a window's upper end, is therefore no sign that it's stable. In the other limit, if its carbon can also become graphite with no barrier, which may be too easy, the precursor alone still stops up to 650 °C in rev-vdW-DF2. Other residues, or fragments that don't reach bare C, can still shut the face, so that is no sign of stability either. Near or below the simulated amounts of O*, DFT's layers rebuild the face or react, so their saturation is unsure, and a real face may go on reacting.", "rev-vdW-DF2": 323.0, "r²SCAN+rVV10": 323.0, "optB88-vdW": 323.0}, {"member": "Ni(dmap)2", "note": "None up to 923 K in RPBE. With shared crowding, 423 K. Any metal from the precursor by itself grows at this compound face's rates, though it would soon cover the face, so such growth may be false. The precursor's carbon has no sink in the model's main runs, so any that stays shuts the face, and limits the growth by assumption. A lack of deposition by the precursor alone, or a window's upper end, is therefore no sign that it's stable. In the other limit, if its carbon can also become graphite with no barrier, which may be too easy, the precursor alone first goes on depositing at 75 °C in rev-vdW-DF2. Only bare C atoms and chains become graphite, so any other fragments can jam the face, and delay that by over 100 K. Near or below the simulated amounts of O*, DFT's layers rebuild the face or react, so their saturation is unsure, and a real face may go on reacting.", "rev-vdW-DF2": 398.0, "r²SCAN+rVV10": 398.0}, {"member": "Ni(iPr-amd)2", "note": "None up to 923 K in RPBE. Perhaps lower in rev-vdW-DF2, r²SCAN+rVV10 and optB88-vdW. As the precursor lands, a ligand already lets go of much of its hold on the metal, so its binding includes that, and its first barriers aren't those of the whole molecule. Whether a search finds such a form is partly chance, and can make similar precursors' binding differ by over 2 eV. The precursor's carbon has no sink in the model's main runs, so any that stays shuts the face, and limits the growth by assumption. A lack of deposition by the precursor alone, or a window's upper end, is therefore no sign that it's stable. In the other limit, if its carbon can also become graphite with no barrier, which may be too easy, the precursor alone first goes on depositing at 450 °C in rev-vdW-DF2. Only bare C atoms and chains become graphite, so any other fragments can jam the face, and delay that by over 100 K.", "rev-vdW-DF2": 323.0, "r²SCAN+rVV10": 323.0, "optB88-vdW": 323.0}, {"member": "Ni(iPr-dad)2", "note": "None up to 923 K in RPBE. Perhaps lower in rev-vdW-DF2, r²SCAN+rVV10 and optB88-vdW. The precursor's carbon has no sink in the model's main runs, so any that stays shuts the face, and limits the growth by assumption. A lack of deposition by the precursor alone, or a window's upper end, is therefore no sign that it's stable. In the other limit, if its carbon can also become graphite with no barrier, which may be too easy, the precursor alone first goes on depositing at 500 °C in rev-vdW-DF2. Only bare C atoms and chains become graphite, so any other fragments can jam the face, and delay that by over 100 K.", "rev-vdW-DF2": 323.0, "r²SCAN+rVV10": 323.0, "optB88-vdW": 323.0}, {"member": "Ni(tmeda)Cl2", "note": "With shared crowding, 598 K. The precursor's carbon has no sink in the model's main runs, so any that stays shuts the face, and limits the growth by assumption. A lack of deposition by the precursor alone, or a window's upper end, is therefore no sign that it's stable. In the other limit, if its carbon can also become graphite with no barrier, which may be too easy, the precursor alone first goes on depositing at 425 °C in rev-vdW-DF2. Only bare C atoms and chains become graphite, so any other fragments can jam the face, and delay that by over 100 K. Each functional takes free Ni(tmeda)Cl2 at its own lowest spin, with 0 unpaired electrons in rev-vdW-DF2, but 2 in r²SCAN+rVV10 and 2 in RPBE. On the face they all began from rev-vdW-DF2's spin, so one that favours another may bind it too weakly, by up to several tenths of an eV.", "r²SCAN+rVV10": 348.0, "optB88-vdW": 648.0, "RPBE": 898.0}, {"member": "NiCp(NO)", "note": "The precursor's carbon has no sink in the model's main runs, so any that stays shuts the face, and limits the growth by assumption. A lack of deposition by the precursor alone, or a window's upper end, is therefore no sign that it's stable. In the other limit, if its carbon can also become graphite with no barrier, which may be too easy, the precursor alone still stops up to 650 °C in rev-vdW-DF2. Other residues, or fragments that don't reach bare C, can still shut the face, so that is no sign of stability either. Near or below the simulated amounts of O*, DFT's layers rebuild the face or react, so their saturation is unsure, and a real face may go on reacting.", "rev-vdW-DF2": 598.0, "r²SCAN+rVV10": 623.0, "optB88-vdW": 598.0, "RPBE": 698.0}]}, {"quantity": "the lowest temperature at which the precursor by itself goes on depositing if its carbon can also become graphite with no barrier, in K", "methods_and_checks": ["Our own mean-field simulations of thermal ALD on one face of the film, every 25 °C from 50 to 650 °C, with rate constants from plane-wave DFT: rev-vdW-DF2's structures and vibrations, and each functional's single points. Doses are 10 Pa of the precursor for 2 s and 100 Pa of each co-reactant for 10 s. optB88-vdW is close kin to rev-vdW-DF2, and RPBE has no dispersion, which can give a molecule a false barrier to landing. The model has only the film's own surface and buries free carbon only where a quantity says so, so it can miss the decomposition that ends a real window. It assumes that by-products never return, so that an uphill cycle can run, that a dose of Si or B limits itself, and that just one layer of a compound film can react in a cycle, and mixes freely. It also assumes that H and a co-reactant's own species don't crowd the precursor's, though in DFT's layers they do. Many windows rest on that, so a note gives rev-vdW-DF2's value with shared crowding where it differs. Each cycle has its own list of steps, whose choice can change a carbon-bearing precursor's growth hundreds of times, and decide whether there is any. A full layer can jam, since a step's products need their whole size in it, which can give a false lack of growth. Growth can be very sensitive to those sizes: making one residue 7% smaller cut one cycle's a hundredfold, and giving fragments that differ only in H their own sizes, in place of one, moved some onsets by over 200 K, in several functionals alike. Growth counts as the film's where it's near its composition, the precursor doesn't go on depositing with its residues, and no one foreign solid stays favoured, with over one atom a nm² of its foreign elements on the face, through all the doses (in unlimited growth, the precursor's) of the last cycle, or of most of the last ones where they swing. One usually is after some dose, so a real film may be impure. Growth doesn't count as self-limited where a longer dose of the precursor, or of a co-reactant with Al or Zn, was found to raise the deposit steeply, to several layers. All four functionals put every checked deposition from a halide, a carbonyl or RuO4 too far uphill, by about half of its enthalpy's mean size, so a lack of growth, or etching, may be false even where they agree. This model missed our pass mark against published processes (70% of each outcome right, and temperatures within 50 K, better than guessing their median and 75% in order). So did an earlier version, whose cases guided its changes. It ran at its own doses, on flat faces, and is fitted to no case, but wasn't built blind to any. Growth counted, self-limited or not, at any temperature that the paper tried, unless one foreign solid stayed favoured. The figures are rev-vdW-DF2's. Its new cases are too few for a pass. Of 6 processes that grew the metal, it grew it in 3, but all of those are just old cases with one more dose. In 6 that grew an oxide or a nitride, it grew no metal, but nothing else either. For 7 precursors, its temperatures of decomposition were a mean 219 K from the published ones (42% of the absolute temperature; +162 K with its sign), or 120 K (23%; +40 K) if their carbon can become graphite, against 85 K for guessing their median. Many of the published ones are only upper bounds, and one is disputed. On the old cases, which are no test of the changes, it grew the metal in 19 of the 24 that did (RPBE in 4, and rev-vdW-DF2 in 2 if every adsorbate crowds every other), and wrongly in 3 of the 11 that didn't. It was off by 78 K (16%; +58 K) in 18 lowest reported temperatures of growth, against 47 K for guessing, and by 267 K (50%; +255 K) in 8 of decomposition, or 126 K (24%; +37 K) with graphite, against 86 K. Temperatures outside 50 to 650 °C count as those ends, and without graphite 9 of the 15 precursors didn't decompose below 650 °C. Most of the processes that grew the metal burn the ligands of Ru, Rh or Ir, and none confirms the model's growth from a chloride, or of a silicide or an aluminide. The model also missed our pass mark on published processes for Co, Cu, Ni, Pt, W and four nitrides, with no silicide or aluminide among them. They were listed beforehand, but the model was then changed after runs on closely related cycles, and a few weren't calculated. In rev-vdW-DF2 it grew the metal in 13 of 15 that did (7 if every adsorbate crowds every other, and 4 in RPBE), though two of those were only a Cu precursor's own decomposition. The count stayed at 13 until more of nitrogen's steps were added, which made it 14, but that came after these results had been seen, so the gain is no test. It grew the metal in just 2 of 12 more that had been set aside as poorer tests. It grew a conducting nitride in 2 of 10 that did, and only from 450 °C. Of 28 that gave an oxide, another nitride or nothing, it wrongly grew the conductor in 11 (4 with that crowding), and nothing in 14. With O₂ or O₃ as the only co-reactant, all 12 processes of Co, Cu, Ni and W really gave oxides, but it gave the metal in 7. It was off by a mean 122 K (23% of the absolute temperature; +89 K with its sign) in 11 lowest reported temperatures of growth, most of all on the nitrides, against 79 K for guessing their median. In 11 temperatures of decomposition, many only bounds and none on Cu or Ni, it was off by 264 K (51%; +264 K), or 135 K (26%; +84 K) with graphite, against 66 K. Those figures count as 650 °C the 2 that didn't grow below that, and the 7 that didn't decompose (1 with graphite)."], "members": [{"member": "Ni(CH2CHCH2)2", "note": "No temperature can be given in RPBE. Any metal from the precursor by itself grows at this compound face's rates, though it would soon cover the face, so such growth may be false. The precursor's carbon has no sink in the model's main runs, so any that stays shuts the face, and limits the growth by assumption. A lack of deposition by the precursor alone, or a window's upper end, is therefore no sign that it's stable. In the other limit, if its carbon can also become graphite with no barrier, which may be too easy, the precursor alone first goes on depositing at 150 °C in rev-vdW-DF2. Only bare C atoms and chains become graphite, so any other fragments can jam the face, and delay that by over 100 K.", "rev-vdW-DF2": 423.0, "r²SCAN+rVV10": 423.0}, {"member": "Ni(CH2CHCH2)Cp", "note": "No temperature can be given in RPBE. The precursor's carbon has no sink in the model's main runs, so any that stays shuts the face, and limits the growth by assumption. A lack of deposition by the precursor alone, or a window's upper end, is therefore no sign that it's stable. In the other limit, if its carbon can also become graphite with no barrier, which may be too easy, the precursor alone first goes on depositing at 400 °C in rev-vdW-DF2. Only bare C atoms and chains become graphite, so any other fragments can jam the face, and delay that by over 100 K.", "rev-vdW-DF2": 673.0, "r²SCAN+rVV10": 648.0, "optB88-vdW": 698.0}, {"member": "Ni(CO)4", "note": "Perhaps lower in rev-vdW-DF2, optB88-vdW and RPBE. With shared crowding, 348 K. Any metal from the precursor by itself grows at this compound face's rates, though it would soon cover the face, so such growth may be false. The precursor's carbon has no sink in the model's main runs, so any that stays shuts the face, and limits the growth by assumption. A lack of deposition by the precursor alone, or a window's upper end, is therefore no sign that it's stable. In the other limit, if its carbon can also become graphite with no barrier, which may be too easy, the precursor alone first goes on depositing at 50 °C in rev-vdW-DF2. Only bare C atoms and chains become graphite, so any other fragments can jam the face, and delay that by over 100 K.", "rev-vdW-DF2": 323.0, "r²SCAN+rVV10": 348.0, "optB88-vdW": 323.0, "RPBE": 323.0}, {"member": "Ni(EtCp)2", "note": "No temperature can be given in RPBE. Any metal from the precursor by itself grows at this compound face's rates, though it would soon cover the face, so such growth may be false. The precursor's carbon has no sink in the model's main runs, so any that stays shuts the face, and limits the growth by assumption. A lack of deposition by the precursor alone, or a window's upper end, is therefore no sign that it's stable. In the other limit, if its carbon can also become graphite with no barrier, which may be too easy, the precursor alone first goes on depositing at 225 °C in rev-vdW-DF2. Only bare C atoms and chains become graphite, so any other fragments can jam the face, and delay that by over 100 K.", "rev-vdW-DF2": 498.0, "r²SCAN+rVV10": 623.0, "optB88-vdW": 523.0}, {"member": "Ni(Me-amd)2", "note": "Any metal from the precursor by itself grows at this compound face's rates, though it would soon cover the face, so such growth may be false. As the precursor lands, a ligand already lets go of much of its hold on the metal, so its binding includes that, and its first barriers aren't those of the whole molecule. Whether a search finds such a form is partly chance, and can make similar precursors' binding differ by over 2 eV. The precursor's carbon has no sink in the model's main runs, so any that stays shuts the face, and limits the growth by assumption. A lack of deposition by the precursor alone, or a window's upper end, is therefore no sign that it's stable. In the other limit, if its carbon can also become graphite with no barrier, which may be too easy, the precursor alone first goes on depositing at 75 °C in rev-vdW-DF2. Only bare C atoms and chains become graphite, so any other fragments can jam the face, and delay that by over 100 K.", "rev-vdW-DF2": 348.0, "r²SCAN+rVV10": 598.0, "optB88-vdW": 398.0, "RPBE": 473.0}, {"member": "Ni(acac)2", "note": "No temperature can be given in rev-vdW-DF2, r²SCAN+rVV10, optB88-vdW and RPBE. The precursor's carbon has no sink in the model's main runs, so any that stays shuts the face, and limits the growth by assumption. A lack of deposition by the precursor alone, or a window's upper end, is therefore no sign that it's stable. In the other limit, if its carbon can also become graphite with no barrier, which may be too easy, the precursor alone still stops up to 650 °C in rev-vdW-DF2. Other residues, or fragments that don't reach bare C, can still shut the face, so that is no sign of stability either. Near or below the simulated amounts of O*, DFT's layers rebuild the face or react, so their saturation is unsure, and a real face may go on reacting."}, {"member": "Ni(dmap)2", "note": "No temperature can be given in RPBE. Any metal from the precursor by itself grows at this compound face's rates, though it would soon cover the face, so such growth may be false. The precursor's carbon has no sink in the model's main runs, so any that stays shuts the face, and limits the growth by assumption. A lack of deposition by the precursor alone, or a window's upper end, is therefore no sign that it's stable. In the other limit, if its carbon can also become graphite with no barrier, which may be too easy, the precursor alone first goes on depositing at 75 °C in rev-vdW-DF2. Only bare C atoms and chains become graphite, so any other fragments can jam the face, and delay that by over 100 K. Near or below the simulated amounts of O*, DFT's layers rebuild the face or react, so their saturation is unsure, and a real face may go on reacting.", "rev-vdW-DF2": 348.0, "optB88-vdW": 398.0}, {"member": "Ni(iPr-amd)2", "note": "No temperature can be given in RPBE. As the precursor lands, a ligand already lets go of much of its hold on the metal, so its binding includes that, and its first barriers aren't those of the whole molecule. Whether a search finds such a form is partly chance, and can make similar precursors' binding differ by over 2 eV. The precursor's carbon has no sink in the model's main runs, so any that stays shuts the face, and limits the growth by assumption. A lack of deposition by the precursor alone, or a window's upper end, is therefore no sign that it's stable. In the other limit, if its carbon can also become graphite with no barrier, which may be too easy, the precursor alone first goes on depositing at 450 °C in rev-vdW-DF2. Only bare C atoms and chains become graphite, so any other fragments can jam the face, and delay that by over 100 K.", "rev-vdW-DF2": 723.0, "r²SCAN+rVV10": 798.0, "optB88-vdW": 748.0}, {"member": "Ni(iPr-dad)2", "note": "No temperature can be given in RPBE. The precursor's carbon has no sink in the model's main runs, so any that stays shuts the face, and limits the growth by assumption. A lack of deposition by the precursor alone, or a window's upper end, is therefore no sign that it's stable. In the other limit, if its carbon can also become graphite with no barrier, which may be too easy, the precursor alone first goes on depositing at 500 °C in rev-vdW-DF2. Only bare C atoms and chains become graphite, so any other fragments can jam the face, and delay that by over 100 K.", "rev-vdW-DF2": 773.0, "r²SCAN+rVV10": 848.0, "optB88-vdW": 798.0}, {"member": "Ni(tmeda)Cl2", "note": "With shared crowding, 723 K. The precursor's carbon has no sink in the model's main runs, so any that stays shuts the face, and limits the growth by assumption. A lack of deposition by the precursor alone, or a window's upper end, is therefore no sign that it's stable. In the other limit, if its carbon can also become graphite with no barrier, which may be too easy, the precursor alone first goes on depositing at 425 °C in rev-vdW-DF2. Only bare C atoms and chains become graphite, so any other fragments can jam the face, and delay that by over 100 K. Each functional takes free Ni(tmeda)Cl2 at its own lowest spin, with 0 unpaired electrons in rev-vdW-DF2, but 2 in r²SCAN+rVV10 and 2 in RPBE. On the face they all began from rev-vdW-DF2's spin, so one that favours another may bind it too weakly, by up to several tenths of an eV.", "rev-vdW-DF2": 698.0, "r²SCAN+rVV10": 773.0, "optB88-vdW": 698.0, "RPBE": 873.0}, {"member": "NiCp(NO)", "note": "No temperature can be given in rev-vdW-DF2, r²SCAN+rVV10, optB88-vdW and RPBE. The precursor's carbon has no sink in the model's main runs, so any that stays shuts the face, and limits the growth by assumption. A lack of deposition by the precursor alone, or a window's upper end, is therefore no sign that it's stable. In the other limit, if its carbon can also become graphite with no barrier, which may be too easy, the precursor alone still stops up to 650 °C in rev-vdW-DF2. Other residues, or fragments that don't reach bare C, can still shut the face, so that is no sign of stability either. Near or below the simulated amounts of O*, DFT's layers rebuild the face or react, so their saturation is unsure, and a real face may go on reacting."}]}, {"quantity": "the width of the film's window of self-limited growth up to 400 °C, in K (25 for each temperature in it)", "methods_and_checks": ["Our own mean-field simulations of thermal ALD on one face of the film, every 25 °C from 50 to 650 °C, with rate constants from plane-wave DFT: rev-vdW-DF2's structures and vibrations, and each functional's single points. Doses are 10 Pa of the precursor for 2 s and 100 Pa of each co-reactant for 10 s. optB88-vdW is close kin to rev-vdW-DF2, and RPBE has no dispersion, which can give a molecule a false barrier to landing. The model has only the film's own surface and buries free carbon only where a quantity says so, so it can miss the decomposition that ends a real window. It assumes that by-products never return, so that an uphill cycle can run, that a dose of Si or B limits itself, and that just one layer of a compound film can react in a cycle, and mixes freely. It also assumes that H and a co-reactant's own species don't crowd the precursor's, though in DFT's layers they do. Many windows rest on that, so a note gives rev-vdW-DF2's value with shared crowding where it differs. Each cycle has its own list of steps, whose choice can change a carbon-bearing precursor's growth hundreds of times, and decide whether there is any. A full layer can jam, since a step's products need their whole size in it, which can give a false lack of growth. Growth can be very sensitive to those sizes: making one residue 7% smaller cut one cycle's a hundredfold, and giving fragments that differ only in H their own sizes, in place of one, moved some onsets by over 200 K, in several functionals alike. Growth counts as the film's where it's near its composition, the precursor doesn't go on depositing with its residues, and no one foreign solid stays favoured, with over one atom a nm² of its foreign elements on the face, through all the doses (in unlimited growth, the precursor's) of the last cycle, or of most of the last ones where they swing. One usually is after some dose, so a real film may be impure. Growth doesn't count as self-limited where a longer dose of the precursor, or of a co-reactant with Al or Zn, was found to raise the deposit steeply, to several layers. All four functionals put every checked deposition from a halide, a carbonyl or RuO4 too far uphill, by about half of its enthalpy's mean size, so a lack of growth, or etching, may be false even where they agree. This model missed our pass mark against published processes (70% of each outcome right, and temperatures within 50 K, better than guessing their median and 75% in order). So did an earlier version, whose cases guided its changes. It ran at its own doses, on flat faces, and is fitted to no case, but wasn't built blind to any. Growth counted, self-limited or not, at any temperature that the paper tried, unless one foreign solid stayed favoured. The figures are rev-vdW-DF2's. Its new cases are too few for a pass. Of 6 processes that grew the metal, it grew it in 3, but all of those are just old cases with one more dose. In 6 that grew an oxide or a nitride, it grew no metal, but nothing else either. For 7 precursors, its temperatures of decomposition were a mean 219 K from the published ones (42% of the absolute temperature; +162 K with its sign), or 120 K (23%; +40 K) if their carbon can become graphite, against 85 K for guessing their median. Many of the published ones are only upper bounds, and one is disputed. On the old cases, which are no test of the changes, it grew the metal in 19 of the 24 that did (RPBE in 4, and rev-vdW-DF2 in 2 if every adsorbate crowds every other), and wrongly in 3 of the 11 that didn't. It was off by 78 K (16%; +58 K) in 18 lowest reported temperatures of growth, against 47 K for guessing, and by 267 K (50%; +255 K) in 8 of decomposition, or 126 K (24%; +37 K) with graphite, against 86 K. Temperatures outside 50 to 650 °C count as those ends, and without graphite 9 of the 15 precursors didn't decompose below 650 °C. Most of the processes that grew the metal burn the ligands of Ru, Rh or Ir, and none confirms the model's growth from a chloride, or of a silicide or an aluminide. The model also missed our pass mark on published processes for Co, Cu, Ni, Pt, W and four nitrides, with no silicide or aluminide among them. They were listed beforehand, but the model was then changed after runs on closely related cycles, and a few weren't calculated. In rev-vdW-DF2 it grew the metal in 13 of 15 that did (7 if every adsorbate crowds every other, and 4 in RPBE), though two of those were only a Cu precursor's own decomposition. The count stayed at 13 until more of nitrogen's steps were added, which made it 14, but that came after these results had been seen, so the gain is no test. It grew the metal in just 2 of 12 more that had been set aside as poorer tests. It grew a conducting nitride in 2 of 10 that did, and only from 450 °C. Of 28 that gave an oxide, another nitride or nothing, it wrongly grew the conductor in 11 (4 with that crowding), and nothing in 14. With O₂ or O₃ as the only co-reactant, all 12 processes of Co, Cu, Ni and W really gave oxides, but it gave the metal in 7. It was off by a mean 122 K (23% of the absolute temperature; +89 K with its sign) in 11 lowest reported temperatures of growth, most of all on the nitrides, against 79 K for guessing their median. In 11 temperatures of decomposition, many only bounds and none on Cu or Ni, it was off by 264 K (51%; +264 K), or 135 K (26%; +84 K) with graphite, against 66 K. Those figures count as 650 °C the 2 that didn't grow below that, and the 7 that didn't decompose (1 with graphite)."], "members": [{"member": "Ni(CH2CHCH2)2", "note": "With shared crowding, 0 K. The precursor's own deposition leaves 0 K of rev-vdW-DF2's window if its carbon can also become graphite with no barrier. At 400 °C rev-vdW-DF2 favours solid C after Ni(CH2CHCH2)2, by 1.34 eV an atom; and C after AlI3, by 1.18 eV an atom. The model keeps such atoms on top, for another dose to remove, so a real film may be less pure, or that solid. Any metal from the precursor by itself grows at this compound face's rates, though it would soon cover the face, so such growth may be false. The precursor's carbon has no sink in the model's main runs, so any that stays shuts the face, and limits the growth by assumption. A lack of deposition by the precursor alone, or a window's upper end, is therefore no sign that it's stable. In the other limit, if its carbon can also become graphite with no barrier, which may be too easy, the precursor alone first goes on depositing at 150 °C in rev-vdW-DF2. Only bare C atoms and chains become graphite, so any other fragments can jam the face, and delay that by over 100 K.", "rev-vdW-DF2": 50.0, "optB88-vdW": 0.0, "RPBE": 0.0}, {"member": "Ni(CH2CHCH2)Cp", "note": "With shared crowding, 50 K. The precursor's own deposition leaves 100 K of rev-vdW-DF2's window if its carbon can also become graphite with no barrier. At 350 °C rev-vdW-DF2 favours solid C after Ni(CH2CHCH2)Cp, by 0.77 eV an atom; and C after AlI3, by 0.74 eV an atom. The model keeps such atoms on top, for another dose to remove, so a real film may be less pure, or that solid. The precursor's carbon has no sink in the model's main runs, so any that stays shuts the face, and limits the growth by assumption. A lack of deposition by the precursor alone, or a window's upper end, is therefore no sign that it's stable. In the other limit, if its carbon can also become graphite with no barrier, which may be too easy, the precursor alone first goes on depositing at 400 °C in rev-vdW-DF2. Only bare C atoms and chains become graphite, so any other fragments can jam the face, and delay that by over 100 K.", "rev-vdW-DF2": 125.0, "r²SCAN+rVV10": 75.0, "optB88-vdW": 75.0, "RPBE": 0.0}, {"member": "Ni(CO)4", "note": "Any metal from the precursor by itself grows at this compound face's rates, though it would soon cover the face, so such growth may be false. The precursor's carbon has no sink in the model's main runs, so any that stays shuts the face, and limits the growth by assumption. A lack of deposition by the precursor alone, or a window's upper end, is therefore no sign that it's stable. In the other limit, if its carbon can also become graphite with no barrier, which may be too easy, the precursor alone first goes on depositing at 50 °C in rev-vdW-DF2. Only bare C atoms and chains become graphite, so any other fragments can jam the face, and delay that by over 100 K.", "rev-vdW-DF2": 0.0, "r²SCAN+rVV10": 0.0, "optB88-vdW": 0.0, "RPBE": 0.0}, {"member": "Ni(EtCp)2", "note": "Any metal from the precursor by itself grows at this compound face's rates, though it would soon cover the face, so such growth may be false. The precursor's carbon has no sink in the model's main runs, so any that stays shuts the face, and limits the growth by assumption. A lack of deposition by the precursor alone, or a window's upper end, is therefore no sign that it's stable. In the other limit, if its carbon can also become graphite with no barrier, which may be too easy, the precursor alone first goes on depositing at 225 °C in rev-vdW-DF2. Only bare C atoms and chains become graphite, so any other fragments can jam the face, and delay that by over 100 K. Growth counts as self-limited at 375 °C in rev-vdW-DF2, though it's unlimited at a lower temperature. Only thresholds tell the two apart, so it may still rise in step with the dose. In rev-vdW-DF2 at 325 to 400 °C a dose converts or removes nearly all of the main solid in the one layer within reach, so with a deeper reach it might go on.", "rev-vdW-DF2": 0.0, "optB88-vdW": 0.0, "RPBE": 0.0}, {"member": "Ni(Me-amd)2", "note": "Any metal from the precursor by itself grows at this compound face's rates, though it would soon cover the face, so such growth may be false. As the precursor lands, a ligand already lets go of much of its hold on the metal, so its binding includes that, and its first barriers aren't those of the whole molecule. Whether a search finds such a form is partly chance, and can make similar precursors' binding differ by over 2 eV. The precursor's carbon has no sink in the model's main runs, so any that stays shuts the face, and limits the growth by assumption. A lack of deposition by the precursor alone, or a window's upper end, is therefore no sign that it's stable. In the other limit, if its carbon can also become graphite with no barrier, which may be too easy, the precursor alone first goes on depositing at 75 °C in rev-vdW-DF2. Only bare C atoms and chains become graphite, so any other fragments can jam the face, and delay that by over 100 K.", "rev-vdW-DF2": 0.0, "r²SCAN+rVV10": 0.0, "optB88-vdW": 0.0, "RPBE": 0.0}, {"member": "Ni(PF3)4", "rev-vdW-DF2": 0.0, "r²SCAN+rVV10": 0.0, "optB88-vdW": 0.0, "RPBE": 0.0}, {"member": "Ni(acac)2", "note": "The precursor's carbon has no sink in the model's main runs, so any that stays shuts the face, and limits the growth by assumption. A lack of deposition by the precursor alone, or a window's upper end, is therefore no sign that it's stable. In the other limit, if its carbon can also become graphite with no barrier, which may be too easy, the precursor alone still stops up to 650 °C in rev-vdW-DF2. Other residues, or fragments that don't reach bare C, can still shut the face, so that is no sign of stability either. Near or below the simulated amounts of O*, DFT's layers rebuild the face or react, so their saturation is unsure, and a real face may go on reacting.", "rev-vdW-DF2": 0.0, "r²SCAN+rVV10": 0.0, "optB88-vdW": 0.0, "RPBE": 0.0}, {"member": "Ni(dmap)2", "note": "Any metal from the precursor by itself grows at this compound face's rates, though it would soon cover the face, so such growth may be false. The precursor's carbon has no sink in the model's main runs, so any that stays shuts the face, and limits the growth by assumption. A lack of deposition by the precursor alone, or a window's upper end, is therefore no sign that it's stable. In the other limit, if its carbon can also become graphite with no barrier, which may be too easy, the precursor alone first goes on depositing at 75 °C in rev-vdW-DF2. Only bare C atoms and chains become graphite, so any other fragments can jam the face, and delay that by over 100 K. Growth counts as self-limited at 250 to 425 °C in rev-vdW-DF2; 300 to 575 °C in optB88-vdW, though it's unlimited at a lower temperature. Only thresholds tell the two apart, so it may still rise in step with the dose. In rev-vdW-DF2 at 325 to 400 °C a dose converts or removes nearly all of the main solid in the one layer within reach, so with a deeper reach it might go on. Near or below the simulated amounts of O*, DFT's layers rebuild the face or react, so their saturation is unsure, and a real face may go on reacting.", "rev-vdW-DF2": 0.0, "r²SCAN+rVV10": 0.0, "optB88-vdW": 0.0, "RPBE": 0.0}, {"member": "Ni(iPr-amd)2", "note": "With shared crowding, 0 K. At 400 °C rev-vdW-DF2 favours solid C after Ni(iPr-amd)2, by 0.87 eV an atom; and AlN after AlI3, by 0.94 eV an atom. The model keeps such atoms on top, for another dose to remove, so a real film may be less pure, or that solid. As the precursor lands, a ligand already lets go of much of its hold on the metal, so its binding includes that, and its first barriers aren't those of the whole molecule. Whether a search finds such a form is partly chance, and can make similar precursors' binding differ by over 2 eV. The precursor's carbon has no sink in the model's main runs, so any that stays shuts the face, and limits the growth by assumption. A lack of deposition by the precursor alone, or a window's upper end, is therefore no sign that it's stable. In the other limit, if its carbon can also become graphite with no barrier, which may be too easy, the precursor alone first goes on depositing at 450 °C in rev-vdW-DF2. Only bare C atoms and chains become graphite, so any other fragments can jam the face, and delay that by over 100 K. In rev-vdW-DF2 at 400 °C a dose converts or removes nearly all of the main solid in the one layer within reach, so with a deeper reach it might go on.", "rev-vdW-DF2": 50.0, "r²SCAN+rVV10": 0.0, "optB88-vdW": 0.0, "RPBE": 0.0}, {"member": "Ni(iPr-dad)2", "note": "With shared crowding, 25 K. At 400 °C rev-vdW-DF2 favours solid AlN after Ni(iPr-dad)2, by 0.88 eV an atom; and AlN after AlI3, by 1.04 eV an atom. The model keeps such atoms on top, for another dose to remove, so a real film may be less pure, or that solid. The precursor's carbon has no sink in the model's main runs, so any that stays shuts the face, and limits the growth by assumption. A lack of deposition by the precursor alone, or a window's upper end, is therefore no sign that it's stable. In the other limit, if its carbon can also become graphite with no barrier, which may be too easy, the precursor alone first goes on depositing at 500 °C in rev-vdW-DF2. Only bare C atoms and chains become graphite, so any other fragments can jam the face, and delay that by over 100 K. ", "rev-vdW-DF2": 50.0, "optB88-vdW": 0.0, "RPBE": 0.0}, {"member": "Ni(tmeda)Cl2", "note": "The precursor's carbon has no sink in the model's main runs, so any that stays shuts the face, and limits the growth by assumption. A lack of deposition by the precursor alone, or a window's upper end, is therefore no sign that it's stable. In the other limit, if its carbon can also become graphite with no barrier, which may be too easy, the precursor alone first goes on depositing at 425 °C in rev-vdW-DF2. Only bare C atoms and chains become graphite, so any other fragments can jam the face, and delay that by over 100 K. Each functional takes free Ni(tmeda)Cl2 at its own lowest spin, with 0 unpaired electrons in rev-vdW-DF2, but 2 in r²SCAN+rVV10 and 2 in RPBE. On the face they all began from rev-vdW-DF2's spin, so one that favours another may bind it too weakly, by up to several tenths of an eV. In rev-vdW-DF2 at 375 to 400 °C a dose converts or removes nearly all of the main solid in the one layer within reach, so with a deeper reach it might go on.", "rev-vdW-DF2": 0.0, "r²SCAN+rVV10": 0.0, "optB88-vdW": 0.0, "RPBE": 0.0}, {"member": "NiCl2", "note": "For this halide the functionals may err downhill. rev-vdW-DF2's enthalpy of NiCl2(g) → Ni(s) + Cl2(g) at 25 °C is 0.29 eV, 63% under CCSD(T)'s 0.78 (which uses the metal's measured sublimation), and optB88-vdW's is near it. So their growth, above all by the precursor alone, may be false or begin too cold. Any metal from the precursor by itself grows at this compound face's rates, though it would soon cover the face, so such growth may be false. In rev-vdW-DF2 NiCl2's dose is over 10,000 times its vapour pressure at 50 to 275 °C, so it would probably just condense there. The model doesn't let it, so any growth there may be false. In rev-vdW-DF2 at 400 °C more of the metal goes into Ni5Al3 than into NiAl. It counts as the film because the whole deposit is within 9 at.% of its composition. In rev-vdW-DF2 at 325 to 400 °C a dose converts or removes nearly all of the main solid in the one layer within reach, so with a deeper reach it might go on.", "r²SCAN+rVV10": 0.0, "optB88-vdW": 0.0, "RPBE": 0.0}, {"member": "NiCp(NO)", "note": "The precursor's carbon has no sink in the model's main runs, so any that stays shuts the face, and limits the growth by assumption. A lack of deposition by the precursor alone, or a window's upper end, is therefore no sign that it's stable. In the other limit, if its carbon can also become graphite with no barrier, which may be too easy, the precursor alone still stops up to 650 °C in rev-vdW-DF2. Other residues, or fragments that don't reach bare C, can still shut the face, so that is no sign of stability either. Near or below the simulated amounts of O*, DFT's layers rebuild the face or react, so their saturation is unsure, and a real face may go on reacting.", "rev-vdW-DF2": 0.0, "r²SCAN+rVV10": 0.0, "optB88-vdW": 0.0, "RPBE": 0.0}]}]}